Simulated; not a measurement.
{"material": "Imm2 Cu₂SnTe₃(010) on P4/nmm PrSF(001)", "family": "metals on semiconductors and insulators", "design": {"substrate": "PrSF", "film": "Cu2SnTe3", "fit": 1}, "method": "One abrupt interface between two stoichiometric slabs in vacuum, at 0 K, with the film strained to the substrate. Indices are on the axes of each space group's standard setting. Each crystal was relaxed beforehand in r²SCAN+rVV10 in VASP. The learned potential PET-MAD ranked its faces and endings, and with D3 chose the arrangement, and but for magnetic metals and some other magnets set the film's thinning and inner displacements and each slab's far face, which DFT holds as they are. r²SCAN+rVV10 in our DFT code (PAW, 480 eV, dipole correction) relaxed up to 6 Å on each side of the interface, and the same atoms of each slab alone, for up to three pairs of endings. The values are those of the pair with the highest work of separation less the cost of its two cuts, which is the potential's less what the bare slabs gain in DFT. Band edges are those of the unstrained bulk crystals in HSE06, plus any spin–orbit shift from r²SCAN in VASP, lined up by the atoms' potentials in each slab's middle, and followed to the interface along any field there.", "check_against_measurements": {"summary": "The barriers were compared with published measurements on 249 pairs, whatever face was measured and with a pair's two barriers related by its measured gap, and were 0.45 eV off for electrons and 0.53 for holes (root mean square), with the largest misses on wide gaps. Their differences between two substrates under one metal beat predicting none, though for electrons only narrowly without the gaps of over 5 eV, but those between two metals on one substrate didn't: they were 0.44 eV off against 0.38, though 70% of those measured at 0.2 eV or more had the right sign. The works were compared with those of 62 pairs, mostly from liquid drops on ceramics or glass and then raised by 28% (the median by which the solid metals' calculated surface energies exceed their liquids' measured surface tensions), and were 0.76 J/m² too high on average, most of all on nitrides, SiC and diamond, and their differences were worse than predicting none (1.04 against 0.54 J/m²). The dipole is unchecked. Where two metals' barriers were calculated to differ by 0.65 eV or more, the measured difference was typically a third of that, so a ranking of metals is the calculation's, and may not hold in real contacts. The 25 electron barriers that were calculated at 0.6 eV or less, with 1.5 eV or more for holes, were 0.5 eV too low on average. About a fifth of the library was added after this comparison: most of its magnets, ordered alloys and semimetals, every crystal of over 24 atoms, and those with Pr, Nd or a noble gas. Eleven electron barriers with those metals, seven of them Cr's, were then 0.77 eV off, or 0.43 without Cr on BN, which was 2.2 eV too low. Three more were stopped unfinished.", "properties": {"electron barrier": {"bar": "missed, with an error in a change of substrate of 0.63 eV, against a bar of 0.40 and 1.31 for predicting no change", "least_change_taken_as_resolved": "0.65 eV"}, "hole barrier": {"bar": "missed, with an error in a change of substrate of 0.80 eV, against a bar of 0.40 and 1.71 for predicting no change", "least_change_taken_as_resolved": "0.8 eV"}}, "failed": {"a barrier's change between two metals on one substrate": "an error of 0.44 eV, against a bar of 0.40 and 0.38 for predicting no change", "work of separation": "an error in a change of 1.04 J/m², against a bar of 0.45 and 0.54 for predicting no change"}}, "known_limit": "Against measurements of liquid metals on crystals with a gap, this method's works of separation did worse than predicting no change. They are those of ideal, clean faces, and can be many times the measured ones, above all on diamond, SiC and nitrides.", "warnings": ["The 4f electrons of Pr are held in the core, as for a trivalent atom, by pslibrary's PAW files with an added f projector that was set by agreement with VASP.", "In real PrSF, 4f levels can lie inside this gap, which may then be narrower, and neither code has them.", "Nothing tests how far the two crystals would react in time, or whether this interface could be grown. Other faces, endings or oxygen contents can give very different values."], "caution": "Some of these results are doubtful; see the notes after them.", "substrate": {"formula": "PrSF", "space_group": "P4/nmm", "lattice_lengths_A": [3.972, 3.972, 6.928], "face": "(001)", "cells_in_the_ending": 1, "outer_planes_before_relaxing": "S, Pr at 0.8 Å, F₂ at 2.4 Å", "on_the_relaxed_bare_face": "each element's outermost atom lies at a depth of 0.0 Å for S, 0.9 Å for Pr and 2.5 Å for F", "hse06_gap_eV": 2.08, "r2scan_rvv10_gap_without_spin_orbit_coupling_eV": 1.63, "spin_orbit_coupling_included": true, "bare_ionisation_energy_eV": 6.92, "bare_electron_affinity_eV": 4.85}, "film": {"formula": "Cu2SnTe3", "space_group": "Imm2", "lattice_lengths_A": [4.349, 12.919, 6.039], "face": "(010)", "cells_in_the_ending": 1, "outer_planes_before_relaxing": "CuTe, SnTe at 2.3 Å", "on_the_relaxed_bare_face": "each element's outermost atom lies at a depth of 0.0 Å for Te, 0.7 Å for Cu and 2.4 Å for Sn", "note": "The lattice lengths are the unstrained crystal's, and the bare levels the strained film's.", "bare_work_function_eV": 4.63}, "fit": "6 cells of Cu₂SnTe₃(010) on 10 of PrSF(001), with [100] along [120], in 157.8 Å² and 252 atoms; the film is strained by +2.1% and −1.9% in the plane and +0.5% along its normal", "values": {"electron_barrier_eV": 0.02, "hole_barrier_eV": 2.06, "work_of_separation_J_per_m2": 0.26, "shortest_distance_across_A": 2.21, "interface_dipole_eV": -0.23}, "standard_errors": {"electron_barrier_eV": 0.2, "hole_barrier_eV": 0.2, "interface_dipole_eV": 0.2}, "definitions": {"electron_barrier_eV": "The substrate's conduction edge less the Fermi level.", "hole_barrier_eV": "The Fermi level less the substrate's valence edge.", "work_of_separation_J_per_m2": "The energy to part the interface into two relaxed slabs, with the film still strained.", "shortest_distance_across_A": "The shortest distance between an atom of the substrate and one of the film.", "interface_dipole_eV": "How far joining raises the film's levels against the substrate's, from where a common vacuum level puts them.", "standard_errors": "Rough allowances for tied endings, a field in a slab, charge in r²SCAN's bands or a semimetal's gap on the k-mesh. They aren't statistical, and leave out the method's own error."}, "search": ["the learned potential PET-MAD, with D3's dispersion, relaxed 32 placings, and has a work of separation of 0.32 J/m² for this one", "PrSF ends, before relaxing and in one cell of its face, in S, Pr at 0.8 Å, F₂ at 2.4 Å", "Cu₂SnTe₃ ends, before relaxing and in one cell of its face, in CuTe, SnTe at 2.3 Å", "the potential has no spin, and was given La in place of Pr"], "other_endings": [], "bonding": "shortest distance across 2.21 Å (Cu–S, the film's atom first); contacts within 1.17 times their covalent radii and 0.7 Å of both atoms' shortest: Cu–S 2.5 per nm² at 2.21–2.32 Å, Te–Pr 2.5 per nm² at 3.61–3.71 Å", "structure": {"cell_A": [[3.972, 7.944, 0.0], [-15.888, 7.944, 0.0], [0.0, 0.0, 46.08]], "symbols": "S Pr F F Pr S S Pr F F Pr S S Pr F F Pr S S Pr F F Pr S S Pr F F Pr S S Pr F F Pr S S Pr F F Pr S S Pr F F Pr S S Pr F F Pr S S Pr F F Pr S S Pr F F Pr S S Pr F F Pr S S Pr F F Pr S S Pr F F Pr S S Pr F F Pr S S Pr F F Pr S S Pr F F Pr S S Pr F F Pr S S Pr F F Pr S S Pr F F Pr S S Pr F F Pr S S Pr F F Pr S S Pr F F Pr S S Pr F F Pr S S Pr F F Pr S S Pr F F Pr S S Pr F F Pr S S Pr F F Pr S S Pr F F Pr S S Pr F F Pr S Te Cu Sn Te Cu Te Te Cu Sn Te Cu Te Te Cu Sn Te Cu Te Te Cu Sn Te Cu Te Te Cu Sn Te Cu Te Te Cu Sn Te Cu Te Te Cu Sn Te Cu Te Te Cu Sn Te Cu Te Te Cu Sn Te Cu Te Te Cu Sn Te Cu Te Te Cu Sn Te Cu Te Te Cu Sn Te Cu Te", "substrate_atoms": 180, "positions_from_the_learned_potential_A": [[-9.93, 7.94, 6.57], [-11.91, 9.92, 7.5], [-11.91, 7.94, 9.15], [-9.93, 9.93, 9.15], [-9.93, 7.94, 10.77], [-11.92, 9.93, 11.64], [-9.93, 7.94, 13.72], [-11.92, 9.93, 14.56], [-11.92, 7.94, 16.14], [-9.93, 9.93, 16.14], [-9.93, 7.94, 17.72], [-11.92, 9.93, 18.57], [-9.93, 7.94, 20.64], [-11.92, 9.92, 21.49], [-11.91, 7.93, 23.15], [-9.94, 9.9, 23.12], [-9.99, 7.92, 24.83], [-11.89, 9.93, 25.67], [-9.93, 11.92, 6.57], [-11.91, 13.9, 7.5], [-11.91, 11.91, 9.15], [-9.93, 13.9, 9.15], [-9.93, 11.91, 10.77], [-11.92, 13.9, 11.64], [-9.93, 11.92, 13.72], [-11.92, 13.9, 14.56], [-11.92, 11.92, 16.14], [-9.93, 13.9, 16.14], [-9.93, 11.92, 17.72], [-11.92, 13.9, 18.57], [-9.93, 11.92, 20.64], [-11.93, 13.89, 21.5], [-11.94, 11.88, 23.1], [-9.91, 13.91, 23.09], [-9.94, 11.92, 24.66], [-11.87, 13.83, 25.48], [-5.95, 3.97, 6.57], [-7.94, 5.95, 7.5], [-3.97, 11.91, 9.15], [-5.95, 5.95, 9.15], [-5.96, 3.97, 10.77], [-7.94, 5.96, 11.64], [-5.96, 3.97, 13.72], [-7.94, 5.96, 14.56], [-7.94, 3.97, 16.14], [-5.96, 5.96, 16.14], [-5.96, 3.97, 17.72], [-7.94, 5.96, 18.57], [-5.96, 3.97, 20.64], [-7.96, 5.95, 21.49], [-7.94, 3.99, 23.18], [-6.01, 5.94, 23.12], [-5.95, 3.97, 24.75], [-7.85, 5.88, 25.85], [-5.95, 7.94, 6.57], [-7.94, 9.92, 7.5], [-7.94, 7.94, 9.15], [-5.95, 9.93, 9.15], [-5.96, 7.94, 10.77], [-7.94, 9.93, 11.64], [-5.96, 7.94, 13.72], [-7.94, 9.93, 14.56], [-7.94, 7.94, 16.14], [-5.96, 9.93, 16.14], [-5.96, 7.94, 17.72], [-7.94, 9.93, 18.57], [-5.96, 7.94, 20.64], [-7.95, 9.92, 21.5], [-7.96, 7.88, 23.18], [-5.96, 9.95, 23.1], [-5.92, 7.96, 24.66], [-7.94, 9.93, 25.48], [-5.95, 11.92, 6.57], [-7.94, 13.9, 7.5], [-7.94, 11.91, 9.15], [-9.93, 5.95, 9.15], [-5.96, 11.91, 10.77], [-11.92, 5.96, 11.64], [-5.96, 11.92, 13.72], [-11.92, 5.96, 14.56], [-7.94, 11.92, 16.14], [-9.93, 5.96, 16.14], [-5.96, 11.92, 17.72], [-11.92, 5.96, 18.57], [-5.96, 11.92, 20.64], [-11.9, 5.96, 21.49], [-7.93, 11.93, 23.12], [-9.9, 5.96, 23.21], [-5.96, 11.93, 24.82], [-8.01, 13.9, 25.71], [-1.98, 3.97, 6.57], [-3.97, 5.95, 7.5], [-3.97, 3.97, 9.15], [-1.98, 5.95, 9.15], [-1.99, 3.97, 10.77], [-3.97, 5.96, 11.64], [-1.99, 3.97, 13.72], [-3.97, 5.96, 14.56], [-3.97, 3.97, 16.14], [-1.99, 5.96, 16.14], [-1.99, 3.97, 17.72], [-3.97, 5.96, 18.57], [-1.99, 3.97, 20.64], [-3.96, 5.96, 21.51], [-3.96, 3.94, 23.13], [-1.91, 5.99, 23.16], [-1.95, 3.99, 24.72], [-3.99, 6.01, 25.44], [-1.98, 7.94, 6.57], [-3.97, 9.92, 7.5], [-3.97, 7.94, 9.15], [-1.98, 9.93, 9.15], [-1.99, 7.94, 10.77], [-3.97, 9.93, 11.64], [-1.99, 7.94, 13.72], [-3.97, 9.93, 14.56], [-3.97, 7.94, 16.14], [-1.99, 9.93, 16.14], [-1.99, 7.94, 17.72], [-3.97, 9.93, 18.57], [-1.99, 7.94, 20.64], [-3.97, 9.94, 21.49], [-3.95, 7.99, 23.09], [-1.95, 9.93, 23.2], [-2.0, 7.98, 24.85], [-4.04, 9.93, 25.67], [-13.9, 7.94, 6.57], [0.01, 1.98, 7.5], [-11.91, 15.88, 9.15], [-13.9, 9.93, 9.15], [-13.9, 7.94, 10.77], [0.0, 1.99, 11.64], [-13.9, 7.94, 13.72], [0.0, 1.99, 14.56], [0.0, 0.0, 16.14], [-13.9, 9.93, 16.14], [-13.9, 7.94, 17.72], [0.0, 1.99, 18.57], [-13.9, 7.94, 20.64], [0.0, 1.99, 21.51], [3.96, 7.93, 23.12], [-13.9, 9.93, 23.15], [-13.9, 7.93, 24.73], [-0.05, 1.94, 25.61], [-13.9, 11.92, 6.57], [0.01, 5.95, 7.5], [0.01, 3.97, 9.15], [1.99, 5.95, 9.15], [-13.9, 11.91, 10.77], [0.0, 5.96, 11.64], [1.99, 3.97, 13.72], [0.0, 5.96, 14.56], [0.0, 3.97, 16.14], [1.99, 5.96, 16.14], [1.99, 3.97, 17.72], [0.0, 5.96, 18.57], [1.99, 3.97, 20.64], [0.01, 5.97, 21.5], [0.02, 4.01, 23.19], [1.91, 5.95, 23.21], [-13.91, 11.86, 24.85], [-0.07, 6.0, 26.0], [1.99, 7.94, 6.57], [0.01, 9.92, 7.5], [0.01, 7.94, 9.15], [-1.98, 1.98, 9.15], [1.99, 7.94, 10.77], [-3.97, 1.99, 11.64], [1.99, 7.94, 13.72], [-3.97, 1.99, 14.56], [0.0, 7.94, 16.14], [-1.99, 1.99, 16.14], [1.99, 7.94, 17.72], [-3.97, 1.99, 18.57], [1.99, 7.94, 20.64], [0.0, 9.92, 21.5], [0.0, 7.95, 23.25], [-2.0, 1.98, 23.13], [2.02, 7.93, 24.8], [-3.81, 2.08, 25.76], [-10.48, 11.33, 39.51], [0.0, 3.61, 38.81], [-11.66, 11.91, 37.1], [-12.27, 14.71, 37.06], [2.41, 7.35, 34.85], [-10.32, 11.24, 34.74], [-12.0, 14.54, 32.95], [-11.82, 11.99, 32.79], [0.48, 3.4, 30.56], [-10.5, 11.51, 30.61], [-12.08, 12.44, 28.89], [-13.88, 10.79, 28.32], [-5.19, 8.69, 39.51], [-10.59, 8.91, 38.81], [-6.36, 9.27, 37.1], [-6.98, 12.06, 37.06], [-8.18, 12.65, 34.85], [-5.03, 8.59, 34.74], [-6.64, 11.87, 32.93], [-6.48, 9.29, 32.73], [-10.11, 8.69, 30.71], [-5.42, 8.59, 30.48], [-7.67, 9.87, 27.67], [-9.05, 7.91, 28.34], [0.11, 6.04, 39.51], [-5.29, 6.26, 38.81], [-1.07, 6.62, 37.1], [-1.68, 9.41, 37.06], [-2.88, 10.0, 34.85], [0.27, 5.94, 34.74], [-1.39, 9.28, 32.89], [-1.19, 6.72, 32.76], [-4.66, 5.88, 30.77], [-0.04, 6.18, 30.49], [-1.04, 6.44, 28.06], [-3.32, 5.22, 28.46], [-12.47, 7.36, 39.51], [1.99, 7.58, 38.81], [-13.65, 7.94, 37.1], [-14.26, 10.74, 37.06], [0.43, 3.38, 34.85], [-12.31, 7.27, 34.74], [-14.0, 10.6, 32.85], [-13.86, 8.04, 32.86], [2.49, 7.49, 30.74], [-12.65, 7.45, 30.66], [-14.15, 8.34, 28.84], [-12.21, 14.88, 28.32], [-7.17, 4.71, 39.51], [-8.6, 12.88, 38.81], [-8.35, 5.29, 37.1], [-8.96, 8.09, 37.06], [-10.16, 8.68, 34.85], [-7.01, 4.62, 34.74], [-8.66, 7.89, 32.91], [-8.43, 5.31, 32.67], [-7.88, 12.64, 30.59], [-7.24, 4.72, 30.41], [-8.33, 5.47, 28.07], [-6.26, 11.7, 28.55], [-1.88, 2.07, 39.51], [-3.31, 10.23, 38.81], [-3.05, 2.65, 37.1], [-3.67, 5.44, 37.06], [-4.87, 6.03, 34.85], [-1.72, 1.97, 34.74], [-3.28, 5.25, 33.04], [-3.16, 2.69, 32.71], [-2.89, 9.8, 30.61], [-2.16, 2.28, 30.34], [-3.71, 2.77, 27.99], [-1.55, 9.0, 28.37]], "relaxed_positions_A": [[-9.93, 7.94, 6.57], [-11.91, 9.92, 7.5], [-11.91, 7.94, 9.15], [-9.93, 9.93, 9.15], [-9.93, 7.94, 10.77], [-11.92, 9.93, 11.64], [-9.93, 7.94, 13.72], [-11.92, 9.93, 14.56], [-11.92, 7.94, 16.14], [-9.93, 9.93, 16.14], [-9.93, 7.94, 17.72], [-11.92, 9.93, 18.57], [-9.93, 7.94, 20.64], [-11.92, 9.92, 21.48], [-11.92, 7.93, 23.08], [-9.94, 9.9, 23.05], [-9.99, 7.91, 24.74], [-11.9, 9.92, 25.55], [-9.93, 11.92, 6.57], [-11.91, 13.9, 7.5], [-11.91, 11.91, 9.15], [-9.93, 13.9, 9.15], [-9.93, 11.91, 10.77], [-11.92, 13.9, 11.64], [-9.93, 11.92, 13.72], [-11.92, 13.9, 14.56], [-11.92, 11.92, 16.14], [-9.93, 13.9, 16.14], [-9.93, 11.92, 17.72], [-11.92, 13.9, 18.57], [-9.93, 11.92, 20.64], [-11.93, 13.89, 21.5], [-11.95, 11.88, 23.03], [-9.91, 13.91, 23.02], [-9.95, 11.92, 24.54], [-11.89, 13.83, 25.38], [-5.95, 3.97, 6.57], [-7.94, 5.95, 7.5], [-3.97, 11.91, 9.15], [-5.95, 5.95, 9.15], [-5.96, 3.97, 10.77], [-7.94, 5.96, 11.64], [-5.96, 3.97, 13.72], [-7.94, 5.96, 14.56], [-7.94, 3.97, 16.14], [-5.96, 5.96, 16.14], [-5.96, 3.97, 17.72], [-7.94, 5.96, 18.57], [-5.96, 3.97, 20.64], [-7.96, 5.96, 21.47], [-7.96, 4.0, 23.09], [-6.01, 5.95, 23.05], [-5.98, 3.98, 24.61], [-7.87, 5.89, 25.7], [-5.95, 7.94, 6.57], [-7.94, 9.92, 7.5], [-7.94, 7.94, 9.15], [-5.95, 9.93, 9.15], [-5.96, 7.94, 10.77], [-7.94, 9.93, 11.64], [-5.96, 7.94, 13.72], [-7.94, 9.93, 14.56], [-7.94, 7.94, 16.14], [-5.96, 9.93, 16.14], [-5.96, 7.94, 17.72], [-7.94, 9.93, 18.57], [-5.96, 7.94, 20.64], [-7.95, 9.92, 21.49], [-7.97, 7.88, 23.1], [-5.96, 9.94, 23.04], [-5.93, 7.96, 24.57], [-7.95, 9.93, 25.37], [-5.95, 11.92, 6.57], [-7.94, 13.9, 7.5], [-7.94, 11.91, 9.15], [-9.93, 5.95, 9.15], [-5.96, 11.91, 10.77], [-11.92, 5.96, 11.64], [-5.96, 11.92, 13.72], [-11.92, 5.96, 14.56], [-7.94, 11.92, 16.14], [-9.93, 5.96, 16.14], [-5.96, 11.92, 17.72], [-11.92, 5.96, 18.57], [-5.96, 11.92, 20.64], [-11.91, 5.96, 21.48], [-7.93, 11.94, 23.06], [-9.92, 5.96, 23.15], [-5.98, 11.94, 24.74], [-8.03, 13.9, 25.61], [-1.98, 3.97, 6.57], [-3.97, 5.95, 7.5], [-3.97, 3.97, 9.15], [-1.98, 5.95, 9.15], [-1.99, 3.97, 10.77], [-3.97, 5.96, 11.64], [-1.99, 3.97, 13.72], [-3.97, 5.96, 14.56], [-3.97, 3.97, 16.14], [-1.99, 5.96, 16.14], [-1.99, 3.97, 17.72], [-3.97, 5.96, 18.57], [-1.99, 3.97, 20.64], [-3.96, 5.96, 21.5], [-3.97, 3.97, 23.05], [-1.94, 5.98, 23.11], [-1.98, 3.99, 24.65], [-4.04, 6.01, 25.42], [-1.98, 7.94, 6.57], [-3.97, 9.92, 7.5], [-3.97, 7.94, 9.15], [-1.98, 9.93, 9.15], [-1.99, 7.94, 10.77], [-3.97, 9.93, 11.64], [-1.99, 7.94, 13.72], [-3.97, 9.93, 14.56], [-3.97, 7.94, 16.14], [-1.99, 9.93, 16.14], [-1.99, 7.94, 17.72], [-3.97, 9.93, 18.57], [-1.99, 7.94, 20.64], [-3.97, 9.94, 21.49], [-3.96, 7.98, 23.04], [-1.97, 9.92, 23.11], [-2.03, 7.96, 24.76], [-4.04, 9.94, 25.55], [-13.9, 7.94, 6.57], [0.01, 1.98, 7.5], [-11.91, 15.88, 9.15], [-13.9, 9.93, 9.15], [-13.9, 7.94, 10.77], [0.0, 1.99, 11.64], [-13.9, 7.94, 13.72], [0.0, 1.99, 14.56], [0.0, 0.0, 16.14], [-13.9, 9.93, 16.14], [-13.9, 7.94, 17.72], [0.0, 1.99, 18.57], [-13.9, 7.94, 20.64], [-0.0, 1.99, 21.5], [3.96, 7.93, 23.04], [-13.91, 9.93, 23.09], [-13.91, 7.93, 24.63], [-0.08, 1.93, 25.51], [-13.9, 11.92, 6.57], [0.01, 5.95, 7.5], [0.01, 3.97, 9.15], [1.99, 5.95, 9.15], [-13.9, 11.91, 10.77], [0.0, 5.96, 11.64], [1.99, 3.97, 13.72], [0.0, 5.96, 14.56], [0.0, 3.97, 16.14], [1.99, 5.96, 16.14], [1.99, 3.97, 17.72], [0.0, 5.96, 18.57], [1.99, 3.97, 20.64], [-0.0, 5.97, 21.49], [0.0, 4.02, 23.14], [1.9, 5.94, 23.13], [-13.93, 11.86, 24.76], [-0.06, 6.0, 25.83], [1.99, 7.94, 6.57], [0.01, 9.92, 7.5], [0.01, 7.94, 9.15], [-1.98, 1.98, 9.15], [1.99, 7.94, 10.77], [-3.97, 1.99, 11.64], [1.99, 7.94, 13.72], [-3.97, 1.99, 14.56], [0.0, 7.94, 16.14], [-1.99, 1.99, 16.14], [1.99, 7.94, 17.72], [-3.97, 1.99, 18.57], [1.99, 7.94, 20.64], [-0.0, 9.92, 21.49], [-0.01, 7.95, 23.16], [-2.0, 1.98, 23.04], [2.01, 7.92, 24.67], [-3.88, 2.06, 25.51], [-10.44, 11.34, 39.42], [0.05, 3.61, 38.73], [-11.62, 11.92, 37.01], [-12.23, 14.71, 36.97], [2.46, 7.35, 34.76], [-10.28, 11.24, 34.65], [-11.89, 14.5, 32.95], [-11.79, 11.96, 32.73], [0.52, 3.41, 30.52], [-10.49, 11.5, 30.55], [-12.08, 12.47, 28.9], [-13.86, 10.85, 28.22], [-5.14, 8.69, 39.42], [-10.54, 8.91, 38.73], [-6.32, 9.27, 37.01], [-6.93, 12.06, 36.97], [-8.13, 12.65, 34.76], [-4.98, 8.59, 34.65], [-6.59, 11.87, 32.85], [-6.43, 9.29, 32.63], [-10.1, 8.67, 30.65], [-5.39, 8.62, 30.37], [-7.63, 9.88, 27.56], [-9.06, 7.95, 28.22], [0.15, 6.04, 39.42], [-5.25, 6.26, 38.73], [-1.02, 6.62, 37.01], [-1.64, 9.41, 36.97], [-2.84, 10.0, 34.76], [0.31, 5.94, 34.65], [-1.34, 9.29, 32.84], [-1.16, 6.73, 32.68], [-4.61, 5.89, 30.62], [0.02, 6.2, 30.43], [-0.89, 6.55, 27.91], [-2.92, 5.0, 28.58], [-12.42, 7.36, 39.42], [2.03, 7.58, 38.73], [-13.6, 7.94, 37.01], [-14.22, 10.74, 36.97], [0.47, 3.38, 34.76], [-12.26, 7.27, 34.65], [-13.94, 10.59, 32.8], [-13.79, 8.04, 32.76], [2.56, 7.47, 30.8], [-12.65, 7.44, 30.55], [-14.16, 8.41, 28.77], [-12.2, 14.91, 28.33], [-7.13, 4.72, 39.42], [-8.56, 12.88, 38.73], [-8.31, 5.3, 37.01], [-8.92, 8.09, 36.97], [-10.12, 8.68, 34.76], [-6.97, 4.62, 34.65], [-8.61, 7.89, 32.84], [-8.4, 5.32, 32.59], [-7.84, 12.61, 30.49], [-7.21, 4.74, 30.28], [-8.3, 5.52, 27.95], [-6.18, 11.69, 28.44], [-1.83, 2.07, 39.42], [-3.26, 10.23, 38.73], [-3.01, 2.65, 37.01], [-3.62, 5.44, 36.97], [-4.82, 6.03, 34.76], [-1.67, 1.97, 34.65], [-3.27, 5.28, 32.94], [-3.14, 2.73, 32.68], [-2.83, 9.8, 30.54], [-2.09, 2.23, 30.39], [-3.82, 2.9, 27.6], [-1.5, 9.04, 28.26]], "largest_force_eV_per_A": 0.056}, "notes_on_the_results": {"warnings": ["The Fermi level has reached r²SCAN's own conduction band, whose carriers hold it back, so the barriers are less sure. The edges are read just behind the relaxed atoms.", "Cu₂SnTe₃ has few states at its Fermi level, which its faces, strain or doping can therefore move, and it's calculated without spin–orbit coupling. On this k-mesh its slab shows a gap of 0.12 eV, within which that level is unsure, and the standard errors allow half of it.", "The joined cell has rearranged, moving an atom of Cu in Cu₂SnTe₃ by 1.5 Å, and another search could end elsewhere."]}, "run_times": ["structure search with the learned potential PET-MAD and D3 (252 atoms): 304 s on 16 vCPUs (Intel Xeon).", "r²SCAN+rVV10 potentials and edges of a bulk crystal in our DFT code (6 atoms): 6 s on 16 vCPUs (Intel Xeon).", "HSE06 band edges of a bulk crystal in our DFT code (6 atoms): 21 s on 16 vCPUs (Intel Xeon).", "r²SCAN+rVV10 relaxation of a slab in our DFT code, 3 runs (72 to 252 atoms): 89 to 1,689 s each on 16 vCPUs (AMD EPYC).", "r²SCAN+rVV10 single point of a slab in our DFT code, 2 runs (180 to 252 atoms): 250 to 512 s each on 60 vCPUs (Intel Xeon).", "r²SCAN+rVV10 single point of a slab in our DFT code (72 atoms): 123 s on 16 vCPUs (AMD EPYC)."]}